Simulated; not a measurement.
{"formula": "Tl2U3O8(TeO3)2", "space_group": "P-1", "property": "Bader charges", "method": {"name": "r²SCAN, with Bader's analysis of the density", "program": "our DFT code", "known_error": "In our tests on over 100 crystals, our DFT code's and VASP's mean charges of an element differed by 0.01 e in the median, and by about 0.3 e at most, in perchlorates, where our DFT code's match a calculation with all the electrons."}, "notes": ["Sites are numbered by element in the order of the structure's list, and are given only where an element's atoms differ by 0.05 e or more.", "A Bader charge is not an oxidation state: in a salt it's usually smaller, and in an alloy it also counts how the atoms share the space.", "Our own script averages the atoms' charges, and gives any maximum of the density on a bond between two like atoms of a non-metal or metalloid to those atoms.", "The values leave out spin–orbit coupling.", "The remaining notes are on the crystal's structure and ground state.", "Where empty 5f levels set the gap, that in r²SCAN can be far narrower than a hybrid functional's, and we haven't tested it against measurement.", "With spin–orbit coupling a gap in r²SCAN is usually too narrow, so it needn't be nearer the real one than the gap without."], "values": {"mean_charges_e": {"Tl": 0.86, "U": 3.05, "Te": 2.4, "O": -1.12}, "charges_of_unlike_sites_e": {"O1": -0.99, "O2": -1.24, "O3": -1.22, "O4": -1.17, "O5": -1.23, "O6": -0.96, "O7": -1.01}, "mean_basin_volumes_Å3": {"Tl": 30.3, "U": 14.5, "Te": 21.5, "O": 16.0}}, "structure": {"cell": {"a": 7.004, "b": 7.154, "c": 8.122, "alpha": 105.92, "beta": 101.57, "gamma": 99}, "sites": [["Tl", "2i", 0.2963, 0.6136, 0.1654], ["U", "1a", 0, 0, 0], ["U", "2i", 0.3978, 0.8296, 0.7634], ["Te", "2i", 0.1601, 0.318, 0.4843], ["O", "2i", 0.0398, 0.2183, 0.9255], ["O", "2i", 0.0361, 0.7951, 0.7338], ["O", "2i", 0.1961, 0.5854, 0.4877], ["O", "2i", 0.3191, 0.9888, 0.0261], ["O", "2i", 0.3605, 0.2567, 0.372], ["O", "2i", 0.3816, 0.0352, 0.6753], ["O", "2i", 0.3977, 0.6093, 0.8383]], "relaxed_in": "r²SCAN", "starting_structure": "a guess, made by putting other elements into another crystal's structure, and relaxing or resizing it with learned potentials"}, "ground_state": {"method": "r²SCAN", "program": "our DFT code", "energy_above_hull_meV_per_atom": 0, "magnetic_order": "none"}, "run_times": {"this_property": ["Our DFT code, r²SCAN single point with Bader charges (21 atoms, 120 k-points): 26 s on 16 vCPUs (AMD EPYC)."]}}